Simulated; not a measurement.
{"formula": "Ca2Ag2In", "space_group": "C2/c", "property": "Bader charges", "method": {"name": "r²SCAN, with Bader's analysis of the density", "program": "our DFT code", "known_error": "In our tests on over 100 crystals, our DFT code's and VASP's mean charges of an element differed by 0.01 e in the median, and by about 0.3 e at most, in perchlorates, where our DFT code's match a calculation with all the electrons."}, "notes": ["A Bader charge is not an oxidation state: in a salt it's usually smaller, and in an alloy it also counts how the atoms share the space.", "Our own script averages the atoms' charges, and gives any maximum of the density on a bond between two like atoms of a non-metal or metalloid to those atoms.", "Electrons between the atoms, as in an electride, count as an atom's unless the density has a maximum there."], "caution": "The crystal's structure or ground state is in some doubt; see the notes after the results.", "values": {"mean_charges_e": {"Ca": 1.37, "Ag": -0.96, "In": -0.82}, "mean_basin_volumes_Å3": {"Ca": 15.6, "Ag": 29.6, "In": 34.9}}, "structure": {"cell": {"a": 10.307, "b": 5.882, "c": 8.551, "beta": 104.92}, "sites": [["Ca", "8f", 0.1509, 0.1458, 0.1493], ["Ag", "8f", 0.1322, 0.3648, 0.4948], ["In", "4e", 0, 0.6801, 0.25]], "relaxed_in": "r²SCAN", "starting_structure": "a guess, made by putting other elements into another crystal's structure, and relaxing or resizing it with learned potentials"}, "ground_state": {"method": "r²SCAN", "program": "our DFT code", "energy_above_hull_meV_per_atom": 0, "magnetic_order": "none"}, "notes_on_the_results": {"notes": ["The remaining notes are on the crystal's structure and ground state.", "Learned potentials relaxed some other structures of this formula and put them higher, and DFT didn't calculate them, so one may still be lower."]}, "run_times": {"this_property": ["Our DFT code, r²SCAN single point with Bader charges (10 atoms, 405 k-points): 18 s on 16 vCPUs (AMD EPYC)."]}}